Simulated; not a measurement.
{"series": "The slip by 1/6[1 1 -2] on (1 1 1) in L1₀ TiAl, by normal strain", "what_changes": "the normal strain", "about": "These values are gathered from the members' own records, and the series may have further members that aren't given here. A pair of members is compared in the methods that have both. The methods disagree on it if two put it in opposite orders, each by more than any stated margin, and it's otherwise too close to tell if one is within that margin. Signs are counted likewise. A percentage is null where the mean size is within the margin. Agreement between methods doesn't show that they're right.", "quantities": [{"quantity": "the highest energy on the straight path, in mJ/m²", "methods_and_checks": [{"for": ["−3% of normal strain", "+3% of normal strain"], "about": "r²SCAN relaxed a member in the DFT code, with plane waves and PAW, and any other functional is a single point on that structure, scaled to its own volume but for HSE06 and TASK. The strain lies along the normal, with the plane's lattice held. Every functional's energy is at r²SCAN's constant normal stress, and counts the work done against that, which is most of the strain's effect, so their agreement on it says little. The energy of slip hasn't been checked against measurements. The effect of strain or of carriers hasn't been checked against measurements."}, {"for": ["none"], "about": "r²SCAN relaxed a member in the DFT code, with plane waves and PAW, and any other functional is a single point on that structure, scaled to its own volume but for HSE06 and TASK. The energy of slip hasn't been checked against measurements."}], "members": [{"member": "−3% of normal strain", "note": "For 10 of the structures r²SCAN's search found a state with moments on most atoms of an element, of up to 0.5 μB, and up to 1.1 meV an atom lower. The host isn't a magnet, so that was taken as the functional's error, and the state without spin is given.", "r2SCAN": 428.0, "PBEsol": 404.0, "RPBE": 384.0, "LDA": 412.0}, {"member": "none", "note": "For 11 of the structures r²SCAN's search found a state with moments on most atoms of an element, of up to 0.6 μB, and up to 1.4 meV an atom lower. The host isn't a magnet, so that was taken as the functional's error, and the state without spin is given.", "r2SCAN": 361.0, "PBEsol": 338.0, "RPBE": 317.0, "LDA": 346.0}, {"member": "+3% of normal strain", "note": "For 11 of the structures r²SCAN's search found a state with moments on most atoms of an element, of up to 0.7 μB, and up to 1.7 meV an atom lower. The host isn't a magnet, so that was taken as the functional's error, and the state without spin is given.", "r2SCAN": 296.0, "PBEsol": 274.0, "RPBE": 250.0, "LDA": 284.0}], "agreement": {"margin": 5.0, "all methods": {"on_each_member's_sign": {"agree": 3, "disagree": 0}, "on_each_pair's_order": {"agree": 3, "disagree": 0}}, "PBEsol against r2SCAN": {"on_each_member's_sign": {"agree": 3, "disagree": 0}, "on_each_pair's_order": {"agree": 3, "disagree": 0}, "mean_difference": -23.0, "mean_absolute_difference_as_percent_of_the_mean_size": 6.4, "mean_absolute_difference_in_changes_between_members_as_percent_of_their_mean_size": 1.5}, "RPBE against r2SCAN": {"on_each_member's_sign": {"agree": 3, "disagree": 0}, "on_each_pair's_order": {"agree": 3, "disagree": 0}, "mean_difference": -44.7, "mean_absolute_difference_as_percent_of_the_mean_size": 12.4, "mean_absolute_difference_in_changes_between_members_as_percent_of_their_mean_size": 1.5}, "LDA against r2SCAN": {"on_each_member's_sign": {"agree": 3, "disagree": 0}, "on_each_pair's_order": {"agree": 3, "disagree": 0}, "mean_difference": -14.3, "mean_absolute_difference_as_percent_of_the_mean_size": 4.0, "mean_absolute_difference_in_changes_between_members_as_percent_of_their_mean_size": 3.0}}}]}